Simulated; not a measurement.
{"material": "P-3m1 HfS₂(0001) on Cmm2 V₂MoO₈(010)", "family": "junctions of semiconductors and insulators", "design": {"substrate": "V2MoO8", "film": "HfS2", "fit": 1}, "method": "One abrupt interface between two stoichiometric slabs in vacuum, at 0 K, with the film strained to the substrate. Indices are on the axes of each space group's standard setting. Each crystal was relaxed beforehand in r²SCAN+rVV10 in VASP. The learned potential PET-MAD ranked its faces and endings, and with D3 chose the arrangement, and but for magnetic metals and some other magnets set the film's thinning and inner displacements and each slab's far face, which DFT holds as they are. r²SCAN+rVV10 in our DFT code (PAW, 480 eV, dipole correction) relaxed up to 6 Å on each side of the interface, and the same atoms of each slab alone, for up to three pairs of endings. The values are those of the pair with the highest work of separation less the cost of its two cuts, which is the potential's less what the bare slabs gain in DFT. Band edges are those of the unstrained bulk crystals in HSE06, plus any spin–orbit shift from r²SCAN in VASP, lined up by the atoms' potentials in each slab's middle, and followed to the interface along any field there.", "check_against_measurements": {"summary": "The valence offsets were compared with published measurements on 103 pairs, whatever face was measured, and the conduction offsets on 40, many of them derived from measured gaps. They were 0.91 and 0.93 eV off (root mean square). Half of the valence offsets were within 0.38 eV, but 19 missed by over 1 eV, and the worst by 3.9 eV. Sorted afterwards, those with a face that is said to be made neutral by a partly filled plane, or with a warning of a field, did no better than predicting no change, and those with a gap of over 6 eV were about 1.2 eV off. The work and the dipole are unchecked. About a fifth of the library was added after this comparison: most of its magnets, ordered alloys and semimetals, every crystal of over 24 atoms, and those with Pr, Nd or a noble gas.", "properties": {"valence offset": {"bar": "missed, with a mean error in a change of 0.92 eV, against a bar of 0.35 and 1.76 for predicting no change", "least_change_taken_as_resolved": "0.95 eV"}, "conduction offset": {"bar": "missed, with a mean error in a change of 0.70 eV, against a bar of 0.35 and 1.42 for predicting no change", "least_change_taken_as_resolved": "0.95 eV"}}}, "known_limit": "Our DFT code often warns that a k-mesh, which is shifted off Γ, lacks the crystal's symmetry. For 107 bulk crystals with that warning, the HSE06 gaps were within 0.1 eV of VASP's. Its effect on the slabs is untested.", "warnings": ["Nothing tests how far the two crystals would react in time, or whether this interface could be grown. Other faces, endings or oxygen contents can give very different values."], "substrate": {"formula": "V2MoO8", "space_group": "Cmm2", "lattice_lengths_A": [3.654, 19.198, 3.999], "face": "(010)", "cells_in_the_ending": 1, "outer_planes_before_relaxing": "O, VO at 0.4 Å, O at 2.1 Å", "on_the_relaxed_bare_face": "each element's outermost atom lies at a depth of 0.0 Å for O, 0.4 Å for V and 4.0 Å for Mo", "hse06_gap_eV": 1.95, "r2scan_rvv10_gap_without_spin_orbit_coupling_eV": 1.01, "spin_orbit_coupling_included": true, "bare_ionisation_energy_eV": 8.04, "bare_electron_affinity_eV": 6.1}, "film": {"formula": "HfS2", "space_group": "P-3m1", "lattice_lengths_A": [3.63, 3.63, 5.885], "face": "(0001)", "cells_in_the_ending": 1, "outer_planes_before_relaxing": "S, Hf at 1.4 Å, S at 2.9 Å", "on_the_relaxed_bare_face": "each element's outermost atom lies at a depth of 0.0 Å for S and 1.5 Å for Hf", "note": "The lattice lengths are the unstrained crystal's, and the bare levels the strained film's.", "hse06_gap_eV": 1.85, "r2scan_rvv10_gap_without_spin_orbit_coupling_eV": 1.33, "spin_orbit_coupling_included": true, "bare_ionisation_energy_eV": 6.75, "bare_electron_affinity_eV": 4.9}, "fit": "4 cells of HfS₂(0001) on 3 of V₂MoO₈(010), with [11-20] along [100], in 43.8 Å² and 147 atoms; the film is strained by +0.7% and −4.6% in the plane and +1.4% along its normal", "values": {"valence_offset_eV": 1.1, "conduction_offset_eV": 1.0, "work_of_separation_J_per_m2": 0.29, "shortest_distance_across_A": 3.04, "interface_dipole_eV": -0.19, "alignment": "staggered (type II), with the lower conduction edge in V₂MoO₈ and the higher valence edge in HfS₂"}, "standard_errors": {}, "definitions": {"valence_offset_eV": "The film's valence edge less the substrate's.", "conduction_offset_eV": "The film's conduction edge less the substrate's.", "work_of_separation_J_per_m2": "The energy to part the interface into two relaxed slabs, with the film still strained.", "shortest_distance_across_A": "The shortest distance between an atom of the substrate and one of the film.", "interface_dipole_eV": "How far joining raises the film's levels against the substrate's, from where a common vacuum level puts them."}, "search": ["the learned potential PET-MAD, with D3's dispersion, relaxed 32 placings, and has a work of separation of 0.35 J/m² for this one", "V₂MoO₈ ends, before relaxing and in one cell of its face, in O, VO at 0.4 Å, O at 2.1 Å", "HfS₂ ends, before relaxing and in one cell of its face, in S, Hf at 1.4 Å, S at 2.9 Å"], "other_endings": [], "bonding": "shortest distance across 3.04 Å (S–O, the film's atom first); contacts within 1.17 times their covalent radii and 0.7 Å of both atoms' shortest: none", "structure": {"cell_A": [[3.654, 0.0, 0.0], [0.0, 11.997, 0.0], [0.0, 0.0, 64.0]], "symbols": "O V O O Mo O O O O V O O V O O Mo O O O O V O O V O O Mo O O O O V O O V O O Mo O O O O V O O V O O Mo O O O O V O O V O O Mo O O O O V O O V O O Mo O O O O V O O V O O Mo O O O O V O O V O O Mo O O O O V O S Hf S S Hf S S Hf S S Hf S S Hf S S Hf S S Hf S S Hf S S Hf S S Hf S S Hf S S Hf S S Hf S S Hf S S Hf S S Hf S", "substrate_atoms": 99, "positions_from_the_learned_potential_A": [[1.7, 3.45, 6.64], [0.07, 3.78, 7.04], [3.59, 1.37, 6.8], [3.65, 3.6, 8.78], [3.52, 3.91, 10.64], [3.57, 1.61, 10.65], [1.77, 3.53, 10.65], [3.65, 3.6, 12.51], [0.0, 1.58, 14.24], [0.0, 3.97, 14.24], [1.83, 3.65, 14.65], [0.0, 3.65, 16.22], [1.83, 3.97, 16.62], [1.83, 1.58, 16.63], [1.83, 3.6, 18.36], [1.83, 3.9, 20.23], [1.83, 1.6, 20.23], [0.0, 3.53, 20.23], [1.83, 3.6, 22.11], [1.83, 1.58, 23.84], [1.83, 3.97, 23.84], [0.0, 3.65, 24.24], [1.83, 3.65, 25.82], [3.65, 3.97, 26.22], [0.0, 1.58, 26.23], [0.0, 3.6, 27.96], [3.58, 3.91, 29.83], [0.04, 1.64, 29.81], [1.82, 3.53, 29.86], [0.05, 3.68, 31.74], [3.64, 1.18, 33.86], [0.18, 3.86, 33.47], [1.82, 3.47, 33.81], [1.7, 7.45, 6.64], [0.07, 7.78, 7.04], [3.59, 5.37, 6.8], [3.65, 7.6, 8.78], [3.52, 7.91, 10.64], [3.57, 5.61, 10.65], [1.77, 7.53, 10.65], [3.65, 7.6, 12.51], [0.0, 5.58, 14.24], [0.0, 7.97, 14.24], [1.83, 7.65, 14.65], [0.0, 7.65, 16.22], [1.83, 7.97, 16.62], [1.83, 5.58, 16.63], [1.83, 7.6, 18.36], [1.83, 7.9, 20.23], [1.83, 5.6, 20.23], [0.0, 7.53, 20.23], [1.83, 7.6, 22.11], [1.83, 5.58, 23.84], [1.83, 7.97, 23.84], [0.0, 7.65, 24.24], [1.83, 7.65, 25.82], [3.65, 7.97, 26.22], [0.0, 5.58, 26.23], [0.0, 7.6, 27.96], [3.55, 7.91, 29.81], [3.62, 5.61, 29.78], [1.79, 7.54, 29.82], [0.0, 7.48, 31.67], [0.11, 5.45, 33.73], [3.6, 7.78, 33.37], [1.96, 7.5, 33.8], [1.7, 11.45, 6.64], [0.07, 11.78, 7.04], [3.59, 9.36, 6.8], [3.65, 11.6, 8.78], [3.52, 11.91, 10.64], [3.57, 9.61, 10.65], [1.77, 11.53, 10.65], [3.65, 11.6, 12.51], [0.0, 9.58, 14.24], [0.0, 11.97, 14.24], [1.83, 11.65, 14.65], [0.0, 11.65, 16.22], [1.83, 11.97, 16.62], [1.83, 9.58, 16.63], [1.83, 11.6, 18.36], [1.83, 11.9, 20.23], [1.83, 9.6, 20.23], [0.0, 11.53, 20.23], [1.83, 11.6, 22.11], [1.83, 9.58, 23.84], [1.83, 11.97, 23.84], [0.0, 11.65, 24.24], [1.83, 11.65, 25.82], [3.65, 11.97, 26.22], [0.0, 9.58, 26.23], [0.0, 11.6, 27.96], [0.09, 11.94, 29.82], [3.61, 9.6, 29.87], [1.84, 11.54, 29.81], [3.6, 11.66, 31.67], [0.08, 9.39, 33.48], [3.51, 11.63, 33.42], [1.88, 11.26, 33.78], [3.62, 1.73, 57.36], [1.8, 2.69, 55.9], [1.79, 0.67, 54.43], [3.62, 1.63, 51.41], [1.8, 2.6, 49.94], [1.8, 0.57, 48.47], [3.62, 1.63, 45.44], [1.8, 2.6, 43.98], [1.8, 0.57, 42.51], [3.62, 1.52, 39.48], [1.79, 2.46, 37.99], [1.8, 0.44, 36.57], [1.8, 10.73, 57.36], [3.62, 11.69, 55.9], [3.62, 9.67, 54.43], [1.8, 10.63, 51.41], [3.63, 11.6, 49.94], [3.62, 9.57, 48.47], [1.8, 10.63, 45.44], [3.63, 11.6, 43.98], [3.62, 9.57, 42.51], [1.79, 10.5, 39.51], [3.62, 11.47, 38.04], [3.62, 9.44, 36.57], [3.62, 7.73, 57.36], [1.8, 8.69, 55.9], [1.79, 6.67, 54.43], [3.62, 7.63, 51.41], [1.8, 8.6, 49.94], [1.8, 6.57, 48.47], [3.62, 7.63, 45.44], [1.8, 8.6, 43.98], [1.8, 6.57, 42.51], [3.62, 7.49, 39.5], [1.79, 8.46, 38.04], [1.79, 6.44, 36.58], [1.8, 4.73, 57.36], [3.62, 5.69, 55.9], [3.62, 3.67, 54.43], [1.8, 4.63, 51.41], [3.63, 5.6, 49.94], [3.62, 3.57, 48.47], [1.8, 4.63, 45.44], [3.63, 5.6, 43.98], [3.62, 3.57, 42.51], [1.79, 4.48, 39.48], [3.62, 5.47, 38.03], [3.62, 3.45, 36.52]], "relaxed_positions_A": [[1.7, 3.45, 6.64], [0.07, 3.78, 7.04], [3.59, 1.37, 6.8], [3.65, 3.6, 8.78], [3.52, 3.91, 10.64], [3.57, 1.61, 10.65], [1.77, 3.53, 10.65], [3.65, 3.6, 12.51], [0.0, 1.58, 14.24], [0.0, 3.97, 14.24], [1.83, 3.65, 14.65], [0.0, 3.65, 16.22], [1.83, 3.97, 16.62], [1.83, 1.58, 16.63], [1.83, 3.6, 18.36], [1.83, 3.9, 20.23], [1.83, 1.6, 20.23], [0.0, 3.53, 20.23], [1.83, 3.6, 22.11], [1.83, 1.58, 23.84], [1.83, 3.97, 23.84], [0.0, 3.65, 24.24], [1.83, 3.65, 25.82], [3.65, 3.97, 26.22], [0.0, 1.58, 26.23], [0.0, 3.6, 27.96], [3.53, 3.88, 29.84], [0.03, 1.6, 29.82], [1.8, 3.49, 29.82], [0.05, 3.63, 31.72], [3.65, 1.26, 33.78], [0.19, 3.81, 33.47], [1.82, 3.43, 33.82], [1.7, 7.45, 6.64], [0.07, 7.78, 7.04], [3.59, 5.37, 6.8], [3.65, 7.6, 8.78], [3.52, 7.91, 10.64], [3.57, 5.61, 10.65], [1.77, 7.53, 10.65], [3.65, 7.6, 12.51], [0.0, 5.58, 14.24], [0.0, 7.97, 14.24], [1.83, 7.65, 14.65], [0.0, 7.65, 16.22], [1.83, 7.97, 16.62], [1.83, 5.58, 16.63], [1.83, 7.6, 18.36], [1.83, 7.9, 20.23], [1.83, 5.6, 20.23], [0.0, 7.53, 20.23], [1.83, 7.6, 22.11], [1.83, 5.58, 23.84], [1.83, 7.97, 23.84], [0.0, 7.65, 24.24], [1.83, 7.65, 25.82], [3.65, 7.97, 26.22], [0.0, 5.58, 26.23], [0.0, 7.6, 27.96], [3.48, 7.88, 29.81], [3.57, 5.58, 29.81], [1.76, 7.5, 29.8], [0.03, 7.48, 31.67], [0.11, 5.4, 33.72], [3.62, 7.79, 33.37], [1.99, 7.49, 33.81], [1.7, 11.45, 6.64], [0.07, 11.78, 7.04], [3.59, 9.36, 6.8], [3.65, 11.6, 8.78], [3.52, 11.91, 10.64], [3.57, 9.61, 10.65], [1.77, 11.53, 10.65], [3.65, 11.6, 12.51], [0.0, 9.58, 14.24], [0.0, 11.97, 14.24], [1.83, 11.65, 14.65], [0.0, 11.65, 16.22], [1.83, 11.97, 16.62], [1.83, 9.58, 16.63], [1.83, 11.6, 18.36], [1.83, 11.9, 20.23], [1.83, 9.6, 20.23], [0.0, 11.53, 20.23], [1.83, 11.6, 22.11], [1.83, 9.58, 23.84], [1.83, 11.97, 23.84], [0.0, 11.65, 24.24], [1.83, 11.65, 25.82], [3.65, 11.97, 26.22], [0.0, 9.58, 26.23], [0.0, 11.6, 27.96], [0.1, 11.9, 29.83], [3.56, 9.58, 29.88], [1.83, 11.5, 29.8], [3.59, 11.64, 31.68], [0.1, 9.39, 33.48], [3.52, 11.69, 33.43], [1.89, 11.32, 33.82], [3.61, 1.7, 57.4], [1.78, 2.67, 55.93], [1.78, 0.64, 54.46], [3.6, 1.6, 51.44], [1.78, 2.57, 49.98], [1.78, 0.54, 48.51], [3.6, 1.6, 45.48], [1.78, 2.57, 44.01], [1.78, 0.54, 42.54], [3.58, 1.53, 39.55], [1.76, 2.47, 38.07], [1.75, 0.44, 36.65], [1.78, 10.7, 57.4], [3.6, 11.67, 55.93], [3.6, 9.64, 54.46], [1.78, 10.6, 51.44], [3.61, 11.57, 49.98], [3.6, 9.54, 48.51], [1.78, 10.6, 45.48], [3.61, 11.57, 44.01], [3.6, 9.54, 42.54], [1.76, 10.5, 39.59], [3.58, 11.48, 38.11], [3.58, 9.45, 36.64], [3.61, 7.7, 57.4], [1.78, 8.67, 55.93], [1.78, 6.64, 54.46], [3.6, 7.6, 51.44], [1.78, 8.57, 49.98], [1.78, 6.54, 48.51], [3.6, 7.6, 45.48], [1.78, 8.57, 44.01], [1.78, 6.54, 42.54], [3.58, 7.5, 39.58], [1.75, 8.47, 38.11], [1.75, 6.44, 36.65], [1.78, 4.7, 57.4], [3.6, 5.67, 55.93], [3.6, 3.64, 54.46], [1.78, 4.6, 51.44], [3.61, 5.57, 49.98], [3.6, 3.54, 48.51], [1.78, 4.6, 45.48], [3.61, 5.57, 44.01], [3.6, 3.54, 42.54], [1.75, 4.48, 39.56], [3.58, 5.48, 38.11], [3.58, 3.46, 36.59]], "largest_force_eV_per_A": 0.023}, "run_times": ["structure search with the learned potential PET-MAD and D3 (147 atoms): 292 s on 16 vCPUs (AMD EPYC).", "r²SCAN+rVV10 potentials and edges of a bulk crystal in our DFT code, 2 runs (3 to 11 atoms): 5 to 14 s each on 16 vCPUs (AMD EPYC, Intel Xeon).", "HSE06 band edges of a bulk crystal in our DFT code, 2 runs (3 to 11 atoms): 8 to 19 s each on 16 vCPUs (AMD EPYC, Intel Xeon).", "r²SCAN+rVV10 relaxation of a slab in our DFT code, 3 runs (48 to 147 atoms): 39 to 853 s each on 16 vCPUs (Intel Xeon).", "r²SCAN+rVV10 single point of a slab in our DFT code, 3 runs (48 to 147 atoms): 46 to 337 s each on 16 vCPUs (Intel Xeon)."]}